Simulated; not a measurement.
{"formula": "CuOs2F12", "space_group": "P-1", "property": "orbital make-up of the electronic states", "method": {"name": "r²SCAN+U+rVV10 (U = 3 eV on Cu), with Löwdin's projections of the states", "program": "our DFT code", "known_error": "In our tests on eleven compounds of Cr to Ni, VASP's U, which acts on other orbitals than our DFT code's, gave the d states 1 to 9 points more of the valence edge, in one made the lowest empty state another band's, and moved the d states' centre up by up to 0.4 eV and the anion's p down by up to 0.6 in the five where those were compared, while another choice of orbitals often changes a share by 10 to 60% of itself."}, "notes": ["Our DFT code projects the states on free atoms' orbitals, made orthogonal by Löwdin's method, and our own script averages over energy, so counts and shares are approximate.", "A shell's centre is the mean energy of the middle 80% of its filled states, over all its element's atoms, and its marks are the means around their 10% and 90% points. Its count includes its share of the bonds, so a formally empty shell has one too.", "What a shell has below the lowest energy that is counted, as in the 2s bands of N, O and F, is left out, so its count can be short.", "Energies are from the valence-band top, and states are counted down to −12 eV. A shell may have gaps between its marks, so its centre is a mean and needn't be a level. Weight in a distant band can pull a mark far out, and the centre too.", "The U lowers the filled states of the shell that it acts on and raises the empty ones, so these figures depend on its size.", "The shares of the highest filled and the lowest empty state are means over any states that are degenerate with them. Those within 0.3 eV can differ, since a flatter band nearby can outweigh that state.", "The rest of the states lies in shells that aren't named, such as most elements' outer s, or in no orbital, as between the atoms. Most metals' empty p shells aren't projected on, so their neighbours' counts and shares take in part of that weight.", "These states are calculated without spin–orbit coupling, which would split Os 5d.", "The remaining notes are on the crystal's structure and ground state.", "The magnetic orders were compared without spin–orbit coupling, which is strong on Os, and can change which is lowest.", "r²SCAN+U+rVV10 can choose the wrong magnetic order, or give one to a crystal that really has none."], "caution": "The crystal's structure or ground state is in some doubt; see the notes after the results.", "values": {"filled_shells": {"Cu 3d": {"electrons_per_atom": 9.1, "centre_eV": -4.01, "lower_mark_eV": -6.6, "upper_mark_eV": -2.1}, "Os 5d": {"electrons_per_atom": 5.0, "centre_eV": -4.42, "lower_mark_eV": -7.3, "upper_mark_eV": -0.1}, "F 2p": {"electrons_per_atom": 5.5, "centre_eV": -4.3, "lower_mark_eV": -6.9, "upper_mark_eV": -2.4}}, "shares_within_0.3_eV_of_the_valence_band_top_percent": {"Os 5d": 52, "F 2p": 45, "Cu 3d": 1, "the rest": 2}, "shares_within_0.3_eV_of_the_conduction_band_bottom_percent": {"Cu 3d": 77, "F 2p": 16, "Os 5d": 4, "the rest": 3}, "shares_of_the_highest_filled_state_percent": {"Os 5d": 49, "F 2p": 45, "Cu 3d": 4, "the rest": 2}, "shares_of_the_lowest_empty_state_percent": {"Cu 3d": 78, "F 2p": 15, "Os 5d": 4, "the rest": 3}}, "structure": {"cell": {"a": 4.912, "b": 5.323, "c": 8.427, "alpha": 104.04, "beta": 88.9, "gamma": 117.25}, "sites": [["Cu", "1a", 0, 0, 0], ["Os", "2i", 0.2342, 0.4918, 0.741], ["F", "2i", 0.1885, 0.7393, 0.2852], ["F", "2i", 0.2002, 0.7432, 0.9435], ["F", "2i", 0.2123, 0.7367, 0.627], ["F", "2i", 0.2707, 0.251, 0.8752], ["F", "2i", 0.2854, 0.2556, 0.5572], ["F", "2i", 0.3282, 0.2696, 0.2124]], "relaxed_in": "r²SCAN+U+rVV10 (U = 3 eV on Cu)", "starting_structure": "a guess, made by putting other elements into another crystal's structure, and relaxing or resizing it with learned potentials"}, "ground_state": {"method": "r²SCAN+U+rVV10", "program": "our DFT code", "energy_above_hull_meV_per_atom": 0, "magnetic_order": "antiferromagnetic"}, "notes_on_the_results": {"notes": ["The remaining notes are on the crystal's structure and ground state.", "The electrons with a U may settle in several states, and this is the lowest that a search found in this cell.", "The crystal has moments on Os, which has no U, and in our tests on such compounds the gap in r²SCAN+U+rVV10 was typically a third of HSE06's."]}, "run_times": {"this_property": ["Our DFT code, r²SCAN+U+rVV10 single point with density of states (30 atoms, 108 k-points, 624-point k-mesh for the density of states, spin-polarised): 7.7 min on 16 vCPUs (Intel Xeon)."]}}